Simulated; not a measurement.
{"formula": "BaNb2O4", "space_group": "Pbcm", "property": "orbital make-up of the electronic states", "method": {"name": "r²SCAN, with Löwdin's projections of the states", "program": "our DFT code", "known_error": "In our tests on 61 crystals, our DFT code and VASP agreed within 0.05 eV on a centre and 1 point on a share nine times in ten, but another choice of orbitals often changes a share by 10 to 60% of itself, and typically moves a centre by 0.1 eV, or by 0.3 for an early metal's d and 0.7 for a metal's p."}, "notes": ["Our DFT code projects the states on free atoms' orbitals, made orthogonal by Löwdin's method, and our own script averages over energy, so counts and shares are approximate.", "A shell's centre is the mean energy of the middle 80% of its filled states, over all its element's atoms, and its marks are the means around their 10% and 90% points. Its count includes its share of the bonds, so a formally empty shell has one too.", "What a shell has below the lowest energy that is counted, as in the 2s bands of N, O and F, is left out, so its count can be short.", "Energies are from the valence-band top, and states are counted down to −12 eV, or −17 for Ba 5p. A shell may have gaps between its marks, so its centre is a mean and needn't be a level. Weight in a distant band can pull a mark far out, and the centre too.", "The shares of the highest filled and the lowest empty state are means over any states that are degenerate with them. Those within 0.3 eV can differ, since a flatter band nearby can outweigh that state.", "The rest of the states lies in shells that aren't named, such as most elements' outer s, or in no orbital, as between the atoms. Most metals' empty p shells aren't projected on, so their neighbours' counts and shares take in part of that weight.", "The empty d shell of Ba is projected on for the shares, and not for the counts.", "The d shell of Ba is wide enough to take in part of the neighbours' states, so its weight in the filled states can be too high.", "These states are calculated without spin–orbit coupling, which would split Ba 5p."], "structure": {"cell": {"a": 5.12, "b": 13.248, "c": 5.907}, "sites": [["Ba", "4d", 0.2085, 0.0038, 0.25], ["Nb", "4c", 0.3481, 0.25, 0], ["Nb", "4d", 0.1533, 0.748, 0.25], ["O", "4d", 0.4815, 0.6519, 0.25], ["O", "4d", 0.4882, 0.8451, 0.25], ["O", "8e", 0.0127, 0.1513, 0.5045]], "relaxed_in": "r²SCAN", "starting_structure": "a guess, made by putting other elements into another crystal's structure, and relaxing or resizing it with learned potentials"}, "values": {"filled_shells": {"Ba 5p": {"electrons_per_atom": 5.8, "centre_eV": -13.99, "lower_mark_eV": -14.5, "upper_mark_eV": -12.3}, "Nb 4d": {"electrons_per_atom": 3.3, "centre_eV": -3.77, "lower_mark_eV": -7.3, "upper_mark_eV": -1.0}, "O 2p": {"electrons_per_atom": 4.9, "centre_eV": -5.62, "lower_mark_eV": -7.2, "upper_mark_eV": -4.3}}, "shares_within_0.3_eV_of_the_valence_band_top_percent": {"Nb 4d": 61, "O 2p": 29, "Ba 5d": 3, "the rest": 7}, "shares_within_0.3_eV_of_the_conduction_band_bottom_percent": {"Ba 5d": 50, "Nb 4d": 17, "O 2p": 9, "the rest": 24}, "shares_of_the_highest_filled_state_percent": {"Nb 4d": 61, "O 2p": 34, "the rest": 5}, "shares_of_the_lowest_empty_state_percent": {"Ba 5d": 37, "Nb 4d": 24, "O 2p": 9, "the rest": 30}}, "ground_state": {"method": "r²SCAN", "program": "our DFT code", "energy_above_hull_meV_per_atom": 44, "magnetic_order": "none"}, "notes_on_the_results": {"notes": ["The highest energy at which Ba 5p holds most of the states is −13.59 eV, and the next band begins 5.75 eV above that.", "The remaining notes are on the crystal's structure and ground state.", "At its size, the gap in r²SCAN is typically 20 to 40% too narrow, by our tests, and can be under half the real one."]}, "run_times": {"this_property": ["Our DFT code, r²SCAN single point with density of states, 2 runs (28 atoms, 90 k-points, 550-point k-mesh for the density of states): 57 to 60 s each on 16 vCPUs (AMD EPYC).", "Of these, the runs added for the analysis of the shells (methods run: r²SCAN) used 16 vCPU-minutes.", "Of these, the runs added for the analysis of the band edges (methods run: r²SCAN) used 15 vCPU-minutes.", "A calculation may also rest on runs that weren't added for it."]}}